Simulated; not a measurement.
{"property": "local vibrational modes of a defect", "host": "β-Si₃N₄", "formula": "Si3N4", "defect": "Hf on a site of Si paired with P on a site of Si", "symbol": "Hf_Si–P_Si", "charge": "+1", "space_group_of_the_host": "P6_3/m", "series": ["Local modes of P on a site of Si paired with another defect, in β-Si₃N₄", "Local modes of Hf_Si–P_Si in β-Si₃N₄, by charge", "Local modes of Hf_Si–P_Si(+1) across hosts"], "method": "Every value is calculated by DFT, and not measured, in the plane-wave PAW program VASP 6.6.1, and is in the meta-GGA r²SCAN unless it's under another method's name. The cell has 84 sites, on the lattice of r²SCAN in our DFT code, with one mean-value k-point, a cutoff of 500 eV and the PAW files Hf_sv_GW, N_GW_new, P_GW and Si. Its charge has a uniform background, and its forces no correction for that. Each run began with a rough one in PBEsol, from neutral atoms, whose mismatch in charge can set off a BRMIX warning there. The form and spin that it starts from were the lowest at this charge in HSE06, in a search of many sites, shapes and spins in our DFT code, on an earlier build, in which this charge is stable for some Fermi levels. That leaves out states whose carrier spreads into the host's bands. Such a search misses a lower form in about 4% of cases. r²SCAN relaxed that start, and moved the light atom (P#1) by ±0.02 Å along three axes. The other force constants began as the perfect supercell's in r²SCAN, with guessed springs for new bonds. Those that a local mode needs were then calculated, by further moves along it, until at least 95% of it lay along calculated moves. That analysis is by our own code. To compare methods, the screened hybrid HSE06 and the GGAs PBEsol and RPBE were each set to relax the defect in that cell, and to move one light atom there along its stiffest axis. All keep that one lattice. Each method's own would change its values. There is no dispersion term, spin–orbit coupling, temperature or zero-point expansion of the lattice.", "lab_check": "For modes of heavier atoms, r²SCAN passed a check against 45 measured lines in semiconductors, with none in an oxide. It found no mode for one. Its harmonic values of the rest were 2.0% off on average and 9% at worst, and its changes between defects in one host were 8% off, with the right sign in 269 of the 270 that were over 3%. HSE06 was about 2% off, and PBEsol and RPBE 3 to 4% too low. Over both H and heavier atoms, 45 isotope shifts were 4.6% off. Most of the measured lines were read in abstracts, reviews and tables, and no mode in a gap of the host's bands was among them.", "known_error": "In 95 defects in oxides, nitrides and other crystals with wide gaps, a cell of about twice this size changed local modes by 0.5% on average and 2.6% at most, but for one that relaxed otherwise. A 2×2×2 k-mesh changed those of about 120 defects by 0.2% on average and 3% at most. Harder PAW files at 950 eV changed 115 defects' modes by 0.5% on average and 7% at most. Moving every atom changed three defects' by at most 0.2%. A mode near a band's edge can count as local in one cell and not in another, and one can be missed if it's weakly localised, above all in a gap, or if it lies mostly on a displaced neighbour. Under 1,000 cm⁻¹ HSE06's values, which come from its forces, are now and then rough. ", "definitions": "A local mode here lies outside the perfect crystal's phonon bands (over 1% above their top, or in a gap and 2.5% clear of them), and has at least 30% of its kinetic energy on the light atoms and their neighbours. The defect's other atoms may have modes of their own, which are given apart, and only where they were calculated and lie over 2% above the bands. The point group is that of the atoms within about 3 Å of the defect, to 0.05 Å. Modes that it makes degenerate are given as one, at their mean, since the cell's shape and its k-points can split them, and can lower the point group too. Wavenumbers are harmonic unless they're called anharmonic, and are for each element's commonest isotope. Whether a mode shows in infrared absorption or Raman scattering isn't calculated. A light atom's force constants and own wavenumbers are with every other atom held, along its three principal axes, and aren't lines of a spectrum. Its quartiles are those of the wavenumbers among which its kinetic energy along that axis is shared once all atoms move. Inside the host's bands these are rough, since they rest mostly on the perfect crystal's force constants, and are no sharp lines. A small v is a vacancy.", "structure_in_r²SCAN": {"shape": "One Hf lies on a 4-fold site of Si, with 5 N at 1.98 to 2.80 Å. One P lies on a 4-fold site of Si, with 4 N at 1.60 to 1.66 Å. Those two atoms are 3.18 Å apart.", "point_group": "C1, but within 0.15 Å of Cs", "atoms_Å": {"P#1": "0.000 0.000 0.000", "N#2": "0.331 1.566 -0.011", "N#3": "1.480 -0.718 0.011", "N#4": "-0.835 -0.421 1.374", "N#5": "-0.840 -0.410 -1.377", "Hf#6": "-1.145 2.962 -0.013"}, "largest_force_left_eV/Å": 0.006}, "electrons_in_r²SCAN": {"net_spin_μB": 0, "least_gap_within_one_spin_at_the_k_point_eV": 4.44, "energies_of_other_net_spins_above_it_unrelaxed_eV": {"2 μB": 4.58}}, "top_of_the_host's_phonon_bands_in_r²SCAN": "1121 cm⁻¹, from the force constants of a perfect cell of 168 sites. Those lack the long-range field of the longest longitudinal optical waves, which may lie higher, or in a gap. Without that field a gap among the optical bands can also close, and a mode in it then isn't listed.", "local_modes": "In r²SCAN none was found about P#1, whose motion is shared among the host's own modes, or only weakly localised.", "light_atoms_in_r²SCAN": [{"atom": "P#1", "neighbours_Å": {"N#2": 1.601, "N#3": 1.645, "N#4": 1.662, "N#5": 1.664}, "principal_axes": [{"axis": "-0.54 -0.84 0.07", "force_constant_eV/Å²": 50.7, "own_wavenumber_cm⁻¹": 667, "quartiles_cm⁻¹": [370, 610, 710]}, {"axis": "0.10 0.01 0.99", "force_constant_eV/Å²": 46.3, "own_wavenumber_cm⁻¹": 637, "quartiles_cm⁻¹": [350, 590, 710]}, {"axis": "-0.84 0.54 0.08", "force_constant_eV/Å²": 45.0, "own_wavenumber_cm⁻¹": 628, "quartiles_cm⁻¹": [360, 570, 710]}]}], "own_wavenumber_of_P#1_along_its_stiffest_axis": {"by_method_cm⁻¹": {"r²SCAN": 667, "HSE06": 673, "PBEsol": 660, "RPBE": 659}, "methods'_range_as_%_of_their_mean": 2.1}, "bonds_by_method_Å": {"mean from P#1 to N#2, N#3, N#4 and N#5": {"r²SCAN": 1.643, "HSE06": 1.643, "PBEsol": 1.645, "RPBE": 1.648}}, "host_crystal": {"primitive_cell_Å": ["0.0000 0.0000 -2.9061", "3.8027 -6.5865 0.0000", "-7.6055 0.0000 0.0000"], "supercell_matrices": {"84 sites": [[2, 1, 0], [2, -1, -1], [-2, 0, -1]]}}, "run_times": ["r²SCAN relaxation, force constants and local modes, in VASP, in the small cell (84 atoms): 1,793 s on 16 vCPUs (AMD EPYC).", "HSE06 relaxation and displacements, in VASP, in the small cell (84 atoms): 784 s on 16 vCPUs (AMD EPYC).", "PBEsol relaxation and displacements, in VASP, in the small cell (84 atoms): 262 s on 16 vCPUs (AMD EPYC).", "RPBE relaxation and displacements, in VASP, in the small cell (84 atoms): 205 s on 16 vCPUs (AMD EPYC).", "r²SCAN single point at another spin, in VASP, in the small cell (84 atoms): 146 s on 16 vCPUs (AMD EPYC)."]}